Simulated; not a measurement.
{"subject": "Diffusion of As in place of Si, with one Si vacancy, along the (103)[010] symmetric tilt boundary of WSi2 (C11b)", "series": ["Vacancies, alone or with a guest, diffusing along the (103)[010] symmetric tilt boundary of WSi2 (C11b), in which the moving element changes", "Diffusion of As in place of Si, with one Si vacancy, along grain boundaries of WSi2 (C11b), in which the boundary changes"], "method": "Plane-wave PAW r²SCAN, at a cutoff of 390 eV, with no spin–orbit coupling, zero-point energy, tunnelling or entropy. The periodic cell has 210 sites and one defect, 10.1 Å from its images. Its size is fixed, as are the atoms at its second boundary, 14.2 Å away. The perfect crystal's cell has 81 sites, and meshes that are about as dense. The perfect crystal's lowest form was also relaxed in r²SCAN in a cell of 432 sites. That changes its lowest energy by -0.36 eV in r²SCAN, -0.30 eV in PBEsol and -0.30 eV in RPBE, and the segregation energies count from there. The perfect crystal's barriers are still the smaller cell's. A learned potential proposed the defect's forms and the hops between them, some of several atoms at once, within about 4.5 Å of the boundary. An optimiser of ours then relaxed on r²SCAN's forces the forms that might be lowest, and the forms and saddles of the lowest routes, aiming at 0.03 eV/Å, on 4 k-points and with a Gaussian smearing of 0.25 eV. Those runs had no spin. It passed by those of the host's hops that the potential, corrected by the case's DFT results, put about 0.3 eV or more under their route's top. Hops in which atoms pass from site to site in a ring round the cell, or that take an antisite about half its width from the rest of the defect, were left out. Each relaxed hop was traced from end to end, in steps that move no atom by more than about 1 Å, so a short one may have no points but its ends and its top. No frequencies were calculated. Each energy is a single point on 19 k-points, with a search for lower electronic states, extrapolated from a smearing of 0.15 eV. There the program solves a few k-points and interpolates to the rest, and the search's trials take a coarser mesh. The other methods are such single points on r²SCAN's deciding structures, on 19 k-points, scaled to their own volume of WSi2: PBEsol (330 eV, lengths × 0.9988) and RPBE (330 eV, lengths × 1.011). Lengths, charges and moments are r²SCAN's. A route is a chain of hops that carries As on without end, at least partly along the named direction, and its migration barrier is its highest point over that defect's lowest form. A guest and its vacancy or extra atom travel together, within about half the cell's width, so routes on which they part are left out. Of the host's atoms only Si was sent from site to site, so forms and routes with antisites weren't sought, though any that turned up count. They could raise or lower the barrier. Each migration barrier counts from the lowest state in its own cell, so where the boundary binds the mover it can have a higher one than the crystal and still carry more.", "known_errors": "In random cases without a gap, a second search, twice as hard and on another potential, changed the easiest direction's value by 0.03 eV on average (2% of the mean value), and by over 0.1 eV in 4 of 32, and the other direction's by 0.02 eV on average (1% of the mean value), and by over 0.1 eV in 3 of 32. In tests, mostly of metals' grain boundaries, a new search in a cell of about twice the area changed the easiest direction's value by 0.15 eV on average (8% of the mean value), and by over 0.1 eV in 7 of 12, and the other direction's by 0.13 eV on average (6% of the mean value), and by over 0.1 eV in 3 of 11. One ordered boundary or interface at 0 K isn't a real one, which is more disordered and has many routes. In MoSi2 and WSi2 a defect's energy can converge slowly with the cell's size. So a weak binding's sign may differ at a lower coverage. ", "lab_check": "Too few measurements could be compared to pass or fail our migration barriers in conducting compounds. The mean error of r²SCAN was 1.56 eV for 3 loosely measured activation energies of guests in films of TiN (205% of their size, with all of ours too high). Such measurements disagree widely, and a film may have open gaps between its grains.", "clean_boundary": {"method": "r²SCAN", "crystal": "C11b", "disorientation_deg": 78.16, "energy_J_m2": 0.89, "excess_volume_A": 0.03, "work_of_separation_J_m2": 4.23, "roomiest_hole_radius_A": 1.75, "roomiest_hole_radius_in_the_bulk_A": 1.74, "repeat_in_coincidence_cells": 1, "found_by": "A search of 1,704 trials on interatomic potentials, ranked by the learned PET-MAD, varied the grains' slide, the boundary's number of atoms and its repeat, at the crystal's composition. r²SCAN relaxed the lowest candidates, and this is the lowest of those that ended soundly, or the simplest that ties with it."}, "in_the_perfect_crystal": [{"defect": "As in place of Si, with one Si vacancy", "searched": {"PET-MAD": {"starts": 42, "forms": 11, "paths": 15}, "r²SCAN": {"forms": 3, "paths": 2}}, "forms": [{"form": "A", "As": {"neighbours_A": {"W": [2.57, 2.57, 2.57, 2.57, 2.8], "Si": [2.76, 2.77, 2.77, 2.77, 3.23, 3.23, 3.23, 3.23]}, "next_atom_beyond_those_A": 3.96, "Voronoi_volume_A3": 15.7, "from_the_nearest_Si_site_A": 0.2, "Bader_charge_e": -0.59}, "emptiest_Si_site_before_it_was_emptied": {"neighbours_A": {"Si": [2.58, 2.63, 2.63, 2.63, 2.63, 3.21, 3.21, 3.21, 3.21], "W": [2.61, 2.61, 2.61, 2.61, 2.61]}, "next_atom_beyond_those_A": 4.12, "Voronoi_volume_A3": 13.4}, "nearest_atom_to_that_site_now_A": 2.37, "As_to_that_A": 2.37, "over_the_lowest_form_eV": {"r²SCAN": 0.0}}, {"form": "B", "As": {"neighbours_A": {"W": [2.54, 2.6, 2.65, 2.65, 2.78], "Si": [2.63, 2.63, 2.69, 2.78, 3.04, 3.04]}, "next_atom_beyond_those_A": 3.34, "Voronoi_volume_A3": 15.3, "from_the_nearest_Si_site_A": 0.18, "Bader_charge_e": -0.5}, "emptiest_Si_site_before_it_was_emptied": {"neighbours_A": {"Si": [2.58, 2.63, 2.63, 2.63, 2.63, 3.21, 3.21, 3.21, 3.21], "W": [2.61, 2.61, 2.61, 2.61, 2.61]}, "next_atom_beyond_those_A": 4.12, "Voronoi_volume_A3": 13.4}, "nearest_atom_to_that_site_now_A": 2.43, "As_to_that_A": 2.45, "over_the_lowest_form_eV": {"r²SCAN": 0.18}}, {"form": "C", "As": {"neighbours_A": {"W": [2.59, 2.59, 2.63, 2.64, 2.64], "Si": [2.64, 2.64, 2.64, 2.71, 2.71, 3.22, 3.22, 3.34]}, "next_atom_beyond_those_A": 3.99, "Voronoi_volume_A3": 14.0, "from_the_nearest_Si_site_A": 0.06, "Bader_charge_e": -0.59}, "emptiest_Si_site_before_it_was_emptied": {"neighbours_A": {"Si": [2.58, 2.63, 2.63, 2.63, 2.63, 3.21, 3.21, 3.21, 3.21], "W": [2.61, 2.61, 2.61, 2.61, 2.61]}, "next_atom_beyond_those_A": 4.12, "Voronoi_volume_A3": 13.4}, "nearest_atom_to_that_site_now_A": 2.44, "As_to_that_A": 3.15, "over_the_lowest_form_eV": {"r²SCAN": 0.38}}], "main_hops": [{"hop": 1, "between_forms": ["B", "B"], "atoms_that_move_A": [["As", 2.27]], "As_at_the_top": {"neighbours_A": {"W": [2.4, 2.4], "Si": [2.46, 2.46]}, "next_atom_beyond_those_A": 2.92, "Voronoi_volume_A3": 16.9, "Bader_charge_e": -0.48}, "top_over_its_two_ends_eV": {"r²SCAN": [0.73, 0.73]}, "top_over_the_lowest_form_eV": {"r²SCAN": 0.91}}, {"hop": 2, "between_forms": ["B", "C"], "atoms_that_move_A": [["Si", 2.41]], "Si_at_the_top": {"neighbours_A": {"Si": [2.37, 2.39], "W": [2.38, 2.4]}, "next_atom_beyond_those_A": 2.85, "Voronoi_volume_A3": 16.4, "Bader_charge_e": 0.06}, "top_over_its_two_ends_eV": {"r²SCAN": [0.82, 0.62]}, "top_over_the_lowest_form_eV": {"r²SCAN": 1.0}}], "lowest_route_in_any_direction": {"hops_in_a_repeat": 10, "repeat_A": 4.54, "highest_hop": 2, "migration_barrier_eV": {"r²SCAN": 1.0, "PBEsol": 0.99, "RPBE": 0.91}}}], "at_the_boundary": [{"defect": "As in place of Si, with one Si vacancy", "searched": {"PET-MAD": {"starts": 118, "forms": 91, "paths": 192}, "r²SCAN": {"forms": 24, "paths": 20, "further_tops_looked_at": 3}}, "forms": [{"form": "A", "As": {"height_A": 1.87, "neighbours_A": {"W": [2.57, 2.57, 2.57, 2.57, 2.79], "Si": [2.76, 2.76, 2.76, 2.76, 3.21, 3.21, 3.22, 3.22]}, "next_atom_beyond_those_A": 3.8, "Voronoi_volume_A3": 15.6, "from_the_nearest_Si_site_A": 0.21, "Bader_charge_e": -0.6}, "emptiest_Si_site_before_it_was_emptied": {"height_A": 0.0, "neighbours_A": {"Si": [2.58, 2.58, 2.67, 2.67, 3.21, 3.21, 3.24, 3.24], "W": [2.58, 2.58, 2.64, 2.64, 2.64, 2.64]}, "next_atom_beyond_those_A": 4.07, "Voronoi_volume_A3": 13.5}, "nearest_atom_to_that_site_now_A": 2.37, "As_to_that_A": 2.37, "over_the_lowest_form_eV": {"r²SCAN": 0.0}}, {"form": "B", "As": {"height_A": 0.12, "neighbours_A": {"W": [2.56, 2.62, 2.65, 2.74], "Si": [2.63, 2.66, 2.7, 2.78, 2.81, 3.03, 3.04, 3.26, 3.31]}, "next_atom_beyond_those_A": 4.04, "Voronoi_volume_A3": 15.6, "from_the_nearest_Si_site_A": 0.17, "Bader_charge_e": -0.54}, "emptiest_Si_site_before_it_was_emptied": {"height_A": 2.03, "neighbours_A": {"Si": [2.59, 2.62, 2.62, 2.63, 2.63, 3.21, 3.21, 3.22, 3.24], "W": [2.61, 2.61, 2.62, 2.62, 2.62]}, "next_atom_beyond_those_A": 4.05, "Voronoi_volume_A3": 13.5}, "nearest_atom_to_that_site_now_A": 2.44, "As_to_that_A": 2.45, "over_the_lowest_form_eV": {"r²SCAN": 0.73}}, {"form": "C", "As": {"height_A": 1.91, "neighbours_A": {"W": [2.58, 2.61, 2.65, 2.66, 2.74], "Si": [2.63, 2.63, 2.7, 2.75, 3.09, 3.16, 3.3, 3.3]}, "next_atom_beyond_those_A": 3.86, "Voronoi_volume_A3": 15.5, "from_the_nearest_Si_site_A": 0.15, "Bader_charge_e": -0.51}, "emptiest_Si_site_before_it_was_emptied": {"height_A": 0.0, "neighbours_A": {"W": [2.6, 2.6, 2.63, 2.63], "Si": [2.62, 2.62, 2.62, 2.62, 2.67, 2.67, 3.2, 3.2, 3.21, 3.21]}, "next_atom_beyond_those_A": 4.07, "Voronoi_volume_A3": 13.6}, "nearest_atom_to_that_site_now_A": 2.47, "As_to_that_A": 2.47, "over_the_lowest_form_eV": {"r²SCAN": 0.79}}, {"form": "D", "As": {"height_A": 2.04, "neighbours_A": {"W": [2.6, 2.6, 2.61, 2.63, 2.63], "Si": [2.65, 2.69, 2.69, 2.69, 2.69, 3.19, 3.19, 3.21, 3.25]}, "next_atom_beyond_those_A": 4.12, "Voronoi_volume_A3": 13.9, "from_the_nearest_Si_site_A": 0.04, "Bader_charge_e": -0.52}, "emptiest_Si_site_before_it_was_emptied": {"height_A": 2.03, "neighbours_A": {"Si": [2.59, 2.62, 2.62, 2.63, 2.63, 3.21, 3.21, 3.22, 3.24], "W": [2.61, 2.61, 2.62, 2.62, 2.62]}, "next_atom_beyond_those_A": 4.05, "Voronoi_volume_A3": 13.5}, "nearest_atom_to_that_site_now_A": 2.43, "As_to_that_A": 4.06, "over_the_lowest_form_eV": {"r²SCAN": 1.33}}, {"form": "E", "As": {"height_A": 4.08, "neighbours_A": {"W": [2.55, 2.64, 2.65, 2.66, 2.75], "Si": [2.63, 2.63, 2.7, 2.76, 3.04, 3.07, 3.31, 3.33]}, "next_atom_beyond_those_A": 4.06, "Voronoi_volume_A3": 15.4, "from_the_nearest_Si_site_A": 0.18, "Bader_charge_e": -0.5}, "emptiest_Si_site_before_it_was_emptied": {"height_A": 4.05, "neighbours_A": {"Si": [2.59, 2.63, 2.63, 2.63, 2.63, 3.2, 3.21, 3.21, 3.21], "W": [2.61, 2.61, 2.61, 2.61, 2.61]}, "next_atom_beyond_those_A": 4.11, "Voronoi_volume_A3": 13.4}, "nearest_atom_to_that_site_now_A": 2.45, "As_to_that_A": 2.45, "over_the_lowest_form_eV": {"r²SCAN": 1.36}}, {"form": "F", "As": {"height_A": 4.02, "neighbours_A": {"W": [2.58, 2.61, 2.65, 2.65, 2.75], "Si": [2.63, 2.64, 2.71, 2.77, 3.04, 3.06, 3.31, 3.33]}, "next_atom_beyond_those_A": 4.07, "Voronoi_volume_A3": 15.4, "from_the_nearest_Si_site_A": 0.15, "Bader_charge_e": -0.51}, "emptiest_Si_site_before_it_was_emptied": {"height_A": 4.06, "neighbours_A": {"Si": [2.58, 2.62, 2.62, 2.63, 2.63, 3.21, 3.21, 3.21, 3.22], "W": [2.61, 2.61, 2.61, 2.61, 2.61]}, "next_atom_beyond_those_A": 4.11, "Voronoi_volume_A3": 13.4}, "nearest_atom_to_that_site_now_A": 2.42, "As_to_that_A": 2.49, "over_the_lowest_form_eV": {"r²SCAN": 1.48}}, {"form": "G", "As": {"height_A": 2.03, "neighbours_A": {"W": [2.52, 2.61, 2.62, 2.63, 2.64], "Si": [2.66, 2.66, 2.68, 2.69, 2.72, 3.21, 3.22, 3.25, 3.32]}, "next_atom_beyond_those_A": 4.05, "Voronoi_volume_A3": 13.9, "from_the_nearest_Si_site_A": 0.04, "Bader_charge_e": -0.53}, "emptiest_Si_site_before_it_was_emptied": {"height_A": 2.03, "neighbours_A": {"Si": [2.58, 2.62, 2.62, 2.63, 2.63, 3.2, 3.21, 3.21, 3.21], "W": [2.61, 2.61, 2.61, 2.62, 2.62]}, "next_atom_beyond_those_A": 4.06, "Voronoi_volume_A3": 13.5}, "nearest_atom_to_that_site_now_A": 2.43, "As_to_that_A": 5.23, "over_the_lowest_form_eV": {"r²SCAN": 1.5}}, {"form": "H", "As": {"height_A": 2.05, "neighbours_A": {"W": [2.58, 2.59, 2.61, 2.62, 2.64], "Si": [2.67, 2.68, 2.69, 2.7, 2.71, 3.2, 3.22, 3.24, 3.28]}, "next_atom_beyond_those_A": 4.08, "Voronoi_volume_A3": 13.9, "from_the_nearest_Si_site_A": 0.05, "Bader_charge_e": -0.54}, "emptiest_Si_site_before_it_was_emptied": {"height_A": 4.06, "neighbours_A": {"Si": [2.58, 2.62, 2.62, 2.63, 2.63, 3.21, 3.21, 3.21, 3.22], "W": [2.61, 2.61, 2.61, 2.61, 2.61]}, "next_atom_beyond_those_A": 4.11, "Voronoi_volume_A3": 13.4}, "nearest_atom_to_that_site_now_A": 2.43, "As_to_that_A": 4.56, "over_the_lowest_form_eV": {"r²SCAN": 1.88}}], "main_hops": [{"hop": 1, "between_forms": ["C", "B"], "atoms_that_move_A": [["As", 2.3]], "As_at_the_top": {"height_A": 1.29, "neighbours_A": {"W": [2.43, 2.43], "Si": [2.43, 2.49]}, "next_atom_beyond_those_A": 2.83, "Voronoi_volume_A3": 17.1, "Bader_charge_e": -0.51}, "top_over_its_two_ends_eV": {"r²SCAN": [0.9, 0.96]}, "top_over_the_lowest_form_eV": {"r²SCAN": 1.69}}, {"hop": 2, "between_forms": ["C", "D"], "atoms_that_move_A": [["Si", 2.33]], "Si_at_the_top": {"height_A": 0.79, "neighbours_A": {"Si": [2.38, 2.5, 2.92, 2.93], "W": [2.39, 2.43, 2.69]}, "next_atom_beyond_those_A": 3.03, "Voronoi_volume_A3": 16.4, "Bader_charge_e": 0.03}, "top_over_its_two_ends_eV": {"r²SCAN": [0.97, 0.43]}, "top_over_the_lowest_form_eV": {"r²SCAN": 1.76}}, {"hop": 3, "between_forms": ["one that isn't listed", "H"], "atoms_that_move_A": [["Si", 2.3]], "Si_at_the_top": {"height_A": 4.13, "neighbours_A": {"W": [2.39, 2.4, 2.86], "Si": [2.42, 2.52, 2.73, 2.81]}, "next_atom_beyond_those_A": 3.13, "Voronoi_volume_A3": 16.4, "Bader_charge_e": 0.09}, "top_over_the_lowest_form_eV": {"r²SCAN": 2.18}}, {"hop": 4, "between_forms": ["F", "E"], "atoms_that_move_A": [["As", 2.31]], "As_at_the_top": {"height_A": 4.19, "neighbours_A": {"W": [2.4, 2.43], "Si": [2.44, 2.48]}, "next_atom_beyond_those_A": 2.8, "Voronoi_volume_A3": 16.9, "Bader_charge_e": -0.48}, "top_over_its_two_ends_eV": {"r²SCAN": [0.71, 0.82]}, "top_over_the_lowest_form_eV": {"r²SCAN": 2.18}}, {"hop": 5, "between_forms": ["E", "one that isn't listed"], "atoms_that_move_A": [["Si", 2.43]], "Si_at_the_top": {"height_A": 4.19, "neighbours_A": {"Si": [2.36, 2.42], "W": [2.39, 2.43]}, "next_atom_beyond_those_A": 2.75, "Voronoi_volume_A3": 16.5, "Bader_charge_e": 0.07}, "top_over_the_lowest_form_eV": {"r²SCAN": 2.26}}, {"hop": 6, "between_forms": ["G", "H"], "atoms_that_move_A": [["Si", 2.32]], "Si_at_the_top": {"height_A": 3.08, "neighbours_A": {"W": [2.38, 2.4], "Si": [2.47, 2.49, 2.72, 2.76]}, "next_atom_beyond_those_A": 3.0, "Voronoi_volume_A3": 16.5, "Bader_charge_e": 0.07}, "top_over_its_two_ends_eV": {"r²SCAN": [0.76, 0.38]}, "top_over_the_lowest_form_eV": {"r²SCAN": 2.26}}], "lowest_route_along_[010]": {"hops_in_a_repeat": 6, "repeat_A": {"[010]": 3.21, "[-301]": 0.0}, "highest_hop": 2, "migration_barrier_eV": {"r²SCAN": 1.76, "PBEsol": 1.63, "RPBE": 1.57}}, "lowest_route_along_[-301]": {"hops_in_a_repeat": 18, "repeat_A": {"[010]": 1.61, "[-301]": 6.2}, "highest_hop": 6, "migration_barrier_eV": {"r²SCAN": 2.26, "PBEsol": 2.1, "RPBE": 2.01}}}], "result": {"in the perfect crystal": {"migration_barrier_eV": {"r²SCAN": 1.0, "PBEsol": 0.99, "RPBE": 0.91}}, "along [010]": {"migration_barrier_eV": {"r²SCAN": 1.76, "PBEsol": 1.63, "RPBE": 1.57}}, "along [-301]": {"migration_barrier_eV": {"r²SCAN": 2.26, "PBEsol": 2.1, "RPBE": 2.01}}, "segregation_energy_eV_negative_if_bound": {"r²SCAN": -1.23, "PBEsol": -1.11, "RPBE": -1.03}, "easiest_top_over_the_lowest_state_in_the_perfect_crystal_eV": {"r²SCAN": 0.54, "PBEsol": 0.52, "RPBE": 0.54}, "easiest_direction_less_the_perfect_crystal_eV": {"r²SCAN": 0.76, "PBEsol": 0.64, "RPBE": 0.65}, "agreement": "The methods agree on the sign. In r²SCAN, PBEsol and RPBE the migration barrier is higher along the boundary. They span 0.12 eV, or 16% of the largest.", "with_the_segregation_energy_counted": {"about": "That difference plus the segregation energy is the change in the activation energy of the flux that this defect carries, while it's dilute and in equilibrium with the perfect crystal. A strongly bound one soon fills its sites, and then gains less. Another defect may carry more.", "easiest_direction_less_the_perfect_crystal_eV": {"r²SCAN": -0.47, "PBEsol": -0.47, "RPBE": -0.38}, "agreement": "The methods agree on the sign. In r²SCAN, PBEsol and RPBE that flux has a lower activation energy along the boundary. They span 0.09 eV, or 19% of the largest."}, "log10_rates": {"about": "The common logarithm of (kT/h) exp(−E/kT), per second, with that migration barrier as E. The prefactor is assumed, and entropies and correlation are left out, so it may be off by a few powers of ten. It's for a defect that is already there.", "at_100_C": {"easiest direction": {"r²SCAN": -10.9, "PBEsol": -9.1, "RPBE": -8.3, "spread": 2.6}, "perfect crystal": {"r²SCAN": -0.6, "PBEsol": -0.5, "RPBE": 0.6, "spread": 1.2}}, "at_400_C": {"easiest direction": {"r²SCAN": -0.0, "PBEsol": 0.9, "RPBE": 1.4, "spread": 1.4}, "perfect crystal": {"r²SCAN": 5.7, "PBEsol": 5.7, "RPBE": 6.3, "spread": 0.6}}}}, "structures": {"of": "As in place of Si, with one Si vacancy, at the boundary, relaxed in r²SCAN", "cell_A": [[8.029, -6.1993, 0.0], [8.029, 6.1993, 0.0], [0.0, 0.0, 28.3494]], "boundary_at_z_A": 14.17, "symbols": "W W W W W Si Si Si Si Si Si Si Si Si Si W W W W W W W W W W W W W W W W W W W W W W W W W W W W W W W W W W W W W W W W W W W W W W W W W W W W W W W W W W W W W W W W W Si Si Si Si Si Si Si Si Si Si Si Si Si Si Si Si Si Si Si Si Si Si Si Si Si Si Si Si Si Si Si Si Si Si Si Si Si Si Si Si Si Si Si Si Si Si Si Si Si Si Si Si Si Si Si Si Si Si Si Si Si Si Si Si Si Si Si Si Si Si Si Si Si Si Si Si Si Si Si Si Si Si Si Si Si Si Si Si Si Si Si Si Si Si Si Si Si Si Si Si Si Si Si Si Si Si Si Si Si Si Si Si Si Si Si Si Si Si Si Si Si Si Si Si Si Si Si Si As", "lowest_form_A": [[1.61, 2.52, 0.0], [4.82, 2.52, 0.0], [8.03, 2.52, 0.0], [11.24, 2.52, 0.0], [14.45, 2.52, 0.0], [0.0, 0.5, 0.0], [0.0, 4.56, 0.0], [3.21, 0.5, 0.0], [3.21, 4.56, 0.0], [6.42, 0.5, 0.0], [6.42, 4.56, 0.0], [9.64, 0.5, 0.0], [9.64, 4.56, 0.0], [12.85, 0.5, 0.0], [12.85, 4.56, 0.0], [1.61, 0.03, 2.04], [0.0, 3.75, 4.05], [0.0, 1.26, 6.08], [1.61, 4.96, 8.1], [1.61, 2.49, 10.14], [-0.05, 6.21, 12.09], [-0.03, 3.65, 14.18], [-0.04, 6.2, 16.24], [1.61, 2.48, 18.22], [1.61, 4.96, 20.25], [0.0, 1.25, 22.27], [0.0, 3.74, 24.3], [1.6, 0.03, 26.31], [4.82, 0.03, 2.04], [3.21, 3.75, 4.05], [3.21, 1.26, 6.08], [4.82, 4.96, 8.09], [4.82, 2.47, 10.12], [3.26, 6.21, 12.09], [3.24, 3.65, 14.18], [3.26, 6.2, 16.25], [4.82, 2.46, 18.23], [4.82, 4.96, 20.25], [3.21, 1.25, 22.27], [3.21, 3.74, 24.3], [4.82, 0.03, 26.31], [8.03, 0.03, 2.04], [6.42, 3.75, 4.05], [6.42, 1.26, 6.08], [8.03, 4.97, 8.1], [8.03, 2.48, 10.13], [6.42, 6.18, 12.15], [6.43, 3.71, 14.18], [6.43, 6.18, 16.2], [8.04, 2.47, 18.23], [8.03, 4.96, 20.25], [6.42, 1.25, 22.27], [6.42, 3.75, 24.3], [8.03, 0.03, 26.31], [11.24, 0.03, 2.04], [9.64, 3.75, 4.06], [9.64, 1.26, 6.08], [11.24, 4.97, 8.1], [11.24, 2.48, 10.13], [9.64, 6.19, 12.14], [9.64, 3.72, 14.18], [9.64, 6.18, 16.21], [11.23, 2.47, 18.23], [11.24, 4.96, 20.25], [9.63, 1.25, 22.27], [9.64, 3.75, 24.3], [11.24, 0.03, 26.31], [14.45, 0.03, 2.04], [12.85, 3.75, 4.05], [12.85, 1.26, 6.08], [14.44, 4.96, 8.09], [14.45, 2.47, 10.12], [12.85, 6.18, 12.15], [12.84, 3.71, 14.18], [12.84, 6.18, 16.2], [14.45, 2.46, 18.23], [14.45, 4.96, 20.25], [12.84, 1.25, 22.27], [12.85, 3.75, 24.3], [14.45, 0.03, 26.31], [1.61, 4.18, 2.03], [0.0, 2.09, 2.03], [1.61, 5.8, 4.05], [1.61, 1.69, 4.07], [1.61, 3.32, 6.07], [-0.0, 5.4, 6.09], [1.61, 0.83, 8.11], [0.0, 2.9, 8.12], [-0.03, 4.55, 10.1], [0.0, 0.42, 10.14], [-0.02, 2.02, 12.17], [1.61, 1.65, 14.18], [0.01, 2.06, 16.2], [1.61, 4.22, 16.1], [-0.0, 0.42, 18.21], [0.01, 4.53, 18.22], [-0.0, 2.9, 20.23], [1.61, 0.82, 20.25], [0.0, 5.39, 22.26], [1.61, 3.31, 22.28], [1.61, 1.69, 24.28], [1.61, 5.8, 24.3], [0.0, 2.09, 26.32], [1.61, 4.17, 26.32], [4.82, 4.18, 2.03], [3.21, 2.09, 2.03], [4.82, 5.8, 4.05], [4.82, 1.69, 4.07], [4.82, 3.32, 6.07], [3.21, 5.4, 6.09], [4.82, 0.82, 8.1], [3.21, 2.9, 8.12], [3.24, 4.55, 10.1], [3.21, 0.42, 10.14], [4.82, 4.12, 12.15], [3.23, 2.02, 12.17], [4.78, 5.7, 14.18], [4.81, 1.66, 14.19], [3.2, 2.06, 16.2], [4.81, 4.12, 16.21], [3.21, 0.42, 18.21], [3.2, 4.53, 18.22], [3.21, 2.9, 20.23], [4.82, 0.82, 20.25], [3.21, 5.39, 22.26], [4.82, 3.31, 22.28], [4.82, 1.68, 24.28], [4.82, 5.8, 24.3], [3.21, 2.09, 26.32], [4.82, 4.17, 26.32], [8.03, 4.18, 2.03], [6.42, 2.09, 2.03], [8.03, 5.8, 4.05], [8.03, 1.69, 4.07], [8.03, 3.32, 6.07], [6.43, 5.4, 6.09], [8.03, 0.82, 8.1], [6.42, 2.9, 8.12], [6.43, 4.53, 10.12], [6.43, 0.42, 10.14], [8.04, 4.12, 12.15], [6.41, 2.05, 12.17], [8.02, 5.72, 14.18], [8.05, 1.64, 14.17], [6.42, 2.04, 16.19], [8.04, 4.12, 16.2], [6.44, 0.4, 18.21], [6.43, 4.53, 18.23], [6.42, 2.9, 20.23], [8.03, 0.82, 20.25], [6.42, 5.39, 22.26], [8.03, 3.31, 22.28], [8.03, 1.68, 24.28], [8.03, 5.8, 24.3], [6.42, 2.09, 26.32], [8.03, 4.17, 26.32], [11.24, 4.18, 2.03], [9.64, 2.09, 2.03], [11.24, 5.8, 4.05], [11.24, 1.69, 4.07], [11.24, 3.32, 6.07], [9.64, 5.4, 6.09], [11.24, 0.82, 8.1], [9.64, 2.9, 8.12], [9.64, 4.53, 10.12], [9.64, 0.42, 10.13], [11.24, 4.12, 12.15], [9.64, 1.99, 12.2], [11.25, 5.72, 14.18], [11.22, 1.64, 14.17], [9.64, 1.98, 16.15], [11.23, 4.12, 16.2], [9.64, 0.4, 18.21], [9.64, 4.52, 18.23], [9.64, 2.9, 20.23], [11.24, 0.82, 20.25], [9.64, 5.39, 22.26], [11.24, 3.31, 22.28], [11.24, 1.68, 24.28], [11.24, 5.8, 24.3], [9.64, 2.09, 26.32], [11.24, 4.17, 26.32], [14.45, 4.18, 2.03], [12.85, 2.09, 2.03], [14.45, 5.8, 4.05], [14.45, 1.69, 4.07], [14.45, 3.32, 6.07], [12.84, 5.4, 6.09], [14.45, 0.82, 8.1], [12.85, 2.9, 8.12], [12.84, 4.53, 10.12], [12.84, 0.42, 10.14], [14.45, 4.12, 12.15], [12.86, 2.05, 12.17], [14.49, 5.7, 14.18], [14.46, 1.66, 14.19], [12.85, 2.04, 16.19], [14.46, 4.12, 16.21], [12.83, 0.4, 18.21], [12.84, 4.53, 18.23], [12.84, 2.9, 20.23], [14.45, 0.82, 20.25], [12.85, 5.39, 22.26], [14.45, 3.31, 22.28], [14.45, 1.69, 24.28], [14.45, 5.8, 24.3], [12.85, 2.09, 26.32], [14.45, 4.17, 26.32], [1.61, 4.25, 12.3]], "top_of_the_easiest_route_A": [[1.61, 2.52, 0.0], [4.82, 2.52, 0.0], [8.03, 2.52, 0.0], [11.24, 2.52, 0.0], [14.45, 2.52, 0.0], [0.0, 0.5, 0.0], [0.0, 4.56, 0.0], [3.21, 0.5, 0.0], [3.21, 4.56, 0.0], [6.42, 0.5, 0.0], [6.42, 4.56, 0.0], [9.64, 0.5, 0.0], [9.64, 4.56, 0.0], [12.85, 0.5, 0.0], [12.85, 4.56, 0.0], [1.62, 0.03, 2.04], [0.01, 3.75, 4.06], [0.01, 1.26, 6.08], [1.62, 4.97, 8.1], [1.62, 2.48, 10.12], [0.02, 6.2, 12.13], [-0.03, 3.83, 14.12], [-0.02, 6.21, 16.22], [1.62, 2.46, 18.23], [1.59, 4.96, 20.25], [-0.01, 1.25, 22.27], [-0.01, 3.74, 24.3], [1.59, 0.03, 26.31], [4.83, 0.03, 2.05], [3.22, 3.75, 4.06], [3.22, 1.26, 6.08], [4.83, 4.96, 8.1], [4.82, 2.47, 10.14], [3.26, 6.2, 12.14], [3.21, 3.73, 14.19], [3.17, 6.19, 16.23], [4.81, 2.46, 18.23], [4.8, 4.95, 20.26], [3.2, 1.25, 22.27], [3.2, 3.74, 24.3], [4.8, 0.03, 26.31], [8.04, 0.03, 2.04], [6.43, 3.75, 4.06], [6.43, 1.26, 6.08], [8.04, 4.96, 8.1], [8.04, 2.48, 10.12], [6.48, 6.19, 12.15], [6.42, 3.69, 14.16], [6.35, 6.13, 16.21], [8.02, 2.47, 18.24], [8.02, 4.97, 20.23], [6.41, 1.25, 22.27], [6.42, 3.74, 24.3], [8.02, 0.03, 26.31], [11.25, 0.03, 2.04], [9.64, 3.75, 4.06], [9.65, 1.26, 6.08], [11.25, 4.96, 8.11], [11.26, 2.47, 10.13], [9.65, 6.15, 12.18], [9.63, 3.66, 14.17], [9.66, 6.11, 16.12], [11.22, 2.47, 18.22], [11.23, 4.96, 20.24], [9.62, 1.25, 22.27], [9.63, 3.74, 24.29], [11.23, 0.03, 26.31], [14.46, 0.03, 2.04], [12.86, 3.75, 4.06], [12.86, 1.26, 6.08], [14.46, 4.97, 8.1], [14.47, 2.48, 10.13], [12.85, 6.19, 12.15], [12.85, 3.7, 14.17], [12.84, 6.18, 16.21], [14.4, 2.47, 18.27], [14.44, 4.96, 20.25], [12.83, 1.25, 22.28], [12.84, 3.74, 24.3], [14.44, 0.03, 26.31], [1.61, 4.18, 2.03], [0.01, 2.1, 2.03], [1.62, 5.81, 4.05], [1.62, 1.69, 4.07], [1.62, 3.32, 6.07], [0.01, 5.4, 6.09], [1.62, 0.83, 8.1], [0.01, 2.91, 8.11], [0.02, 4.54, 10.11], [0.02, 0.38, 10.11], [1.66, 4.18, 12.15], [1.61, 5.76, 14.19], [1.28, 2.02, 14.96], [1.53, 4.16, 16.24], [-0.02, 0.49, 18.11], [-0.02, 4.47, 18.21], [-0.01, 2.89, 20.23], [1.58, 0.82, 20.23], [-0.01, 5.39, 22.26], [1.6, 3.31, 22.28], [1.6, 1.68, 24.28], [1.6, 5.8, 24.3], [-0.01, 2.09, 26.32], [1.6, 4.17, 26.32], [4.82, 4.18, 2.03], [3.22, 2.1, 2.03], [4.83, 5.81, 4.05], [4.83, 1.69, 4.07], [4.83, 3.32, 6.07], [3.22, 5.4, 6.09], [4.82, 0.82, 8.1], [3.22, 2.9, 8.11], [3.23, 4.54, 10.11], [3.21, 0.41, 10.15], [4.82, 4.12, 12.16], [3.19, 2.04, 12.2], [4.79, 5.72, 14.18], [4.8, 1.68, 14.18], [3.29, 2.05, 16.23], [4.81, 4.14, 16.22], [3.19, 0.4, 18.21], [3.2, 4.53, 18.24], [3.18, 2.88, 20.22], [4.8, 0.82, 20.25], [3.2, 5.39, 22.26], [4.8, 3.31, 22.28], [4.81, 1.68, 24.28], [4.81, 5.8, 24.3], [3.2, 2.09, 26.32], [4.81, 4.17, 26.32], [8.04, 4.18, 2.03], [6.43, 2.1, 2.03], [8.04, 5.81, 4.05], [8.04, 1.69, 4.07], [8.04, 3.32, 6.07], [6.43, 5.4, 6.09], [8.04, 0.83, 8.09], [6.43, 2.9, 8.12], [6.43, 4.53, 10.12], [6.44, 0.42, 10.13], [8.04, 4.11, 12.17], [6.43, 2.04, 12.16], [7.94, 5.74, 14.22], [8.03, 1.66, 14.18], [6.41, 2.05, 16.21], [8.01, 4.12, 16.21], [6.42, 0.4, 18.23], [6.42, 4.54, 18.24], [6.41, 2.9, 20.24], [8.02, 0.82, 20.26], [6.41, 5.39, 22.26], [8.02, 3.32, 22.28], [8.02, 1.69, 24.28], [8.02, 5.8, 24.3], [6.42, 2.09, 26.32], [8.02, 4.17, 26.32], [11.25, 4.18, 2.03], [9.64, 2.1, 2.03], [11.25, 5.81, 4.05], [11.25, 1.69, 4.07], [11.25, 3.32, 6.07], [9.64, 5.4, 6.09], [11.25, 0.83, 8.09], [9.65, 2.9, 8.12], [9.65, 4.54, 10.14], [9.65, 0.42, 10.13], [11.26, 4.1, 12.17], [9.65, 2.04, 12.16], [11.32, 5.71, 14.17], [11.24, 1.66, 14.2], [9.62, 2.04, 16.21], [11.26, 4.1, 16.2], [9.61, 0.41, 18.23], [9.62, 4.54, 18.23], [9.63, 2.9, 20.24], [11.23, 0.82, 20.26], [9.62, 5.39, 22.25], [11.23, 3.31, 22.28], [11.23, 1.68, 24.28], [11.23, 5.8, 24.29], [9.63, 2.09, 26.32], [11.23, 4.17, 26.32], [14.46, 4.18, 2.03], [12.85, 2.1, 2.03], [14.46, 5.81, 4.05], [14.46, 1.69, 4.07], [14.46, 3.32, 6.07], [12.86, 5.4, 6.09], [14.46, 0.83, 8.09], [12.86, 2.9, 8.11], [12.85, 4.53, 10.11], [12.86, 0.42, 10.13], [14.42, 4.17, 12.13], [12.88, 2.03, 12.18], [14.44, 5.75, 14.2], [14.51, 1.7, 14.31], [12.89, 2.04, 16.22], [14.52, 4.06, 16.19], [12.83, 0.41, 18.23], [12.84, 4.52, 18.23], [12.85, 2.89, 20.23], [14.45, 0.81, 20.24], [12.84, 5.39, 22.26], [14.44, 3.31, 22.28], [14.44, 1.68, 24.28], [14.44, 5.8, 24.3], [12.84, 2.09, 26.32], [14.44, 4.17, 26.32], [0.06, 2.04, 12.19]]}, "run_times": ["search for forms and paths on the learned potential PET-MAD (209 atoms): 1,623 s on 16 vCPUs (AMD EPYC).", "r²SCAN relaxations of forms, paths and saddles in the DFT code, 12 runs (209 atoms): 24 to 131 s each on one H100.", "force constants on the learned potential PET-MAD, from which DFT's optimiser starts, 10 runs (209 atoms): 81 to 447 s each on 8 vCPUs (AMD EPYC, Intel Xeon).", "search for forms and paths on the learned potential PET-MAD, 9 runs (80 to 209 atoms): 2 to 261 s each on 8 vCPUs (AMD EPYC, Intel Xeon).", "r²SCAN single point, with a search for lower electronic states, in the DFT code, 16 runs (209 to 432 atoms): 34 to 60 s each on one H100.", "PBEsol stresses of the perfect crystal, for its lattice, in the DFT code (3 atoms): 22 s on 16 vCPUs (AMD EPYC).", "PBEsol single point, with a search for lower electronic states, in the DFT code, 6 runs (209 to 432 atoms): 23 to 29 s each on one H100.", "RPBE stresses of the perfect crystal, for its lattice, in the DFT code (3 atoms): 25 s on 16 vCPUs (AMD EPYC).", "RPBE single point, with a search for lower electronic states, in the DFT code, 6 runs (209 to 432 atoms): 23 to 32 s each on one H100.", "r²SCAN single point, with a search for lower electronic states, in the DFT code (210 atoms): 1,224 s on 16 vCPUs (Intel Xeon).", "PBEsol single point, with a search for lower electronic states, in the DFT code (210 atoms): 320 s on 16 vCPUs (AMD EPYC).", "RPBE single point, with a search for lower electronic states, in the DFT code (210 atoms): 329 s on 16 vCPUs (AMD EPYC).", "r²SCAN relaxations of forms, paths and saddles in the DFT code, 4 runs (80 atoms): 132 to 281 s each on 8 vCPUs (AMD EPYC, Intel Xeon).", "r²SCAN single point, with a search for lower electronic states, in the DFT code, 7 runs (80 to 81 atoms): 202 to 643 s each on 8 vCPUs (AMD EPYC, Intel Xeon).", "PBEsol single point, with a search for lower electronic states, in the DFT code, 4 runs (80 to 81 atoms): 87 to 208 s each on 8 vCPUs (AMD EPYC, Intel Xeon).", "RPBE single point, with a search for lower electronic states, in the DFT code, 4 runs (80 to 81 atoms): 103 to 129 s each on 8 vCPUs (AMD EPYC, Intel Xeon).", "r²SCAN relaxation (80 atoms): 44 s on 8 vCPUs (AMD EPYC).", "r²SCAN relaxation (431 atoms): 18 s on one H100."]}